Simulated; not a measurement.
{"series": "The (001) films of TiSi2 (C54)", "what_changes": "the thickness", "about": "These values are gathered from the members' own records, and the series may have further members that aren't given here. A pair of members is compared in the methods that have both. The methods disagree on it if two put it in opposite orders, each by more than any stated margin, and it's otherwise too close to tell if one is within that margin. Signs are counted likewise. A percentage is null where the mean size is within the margin. Agreement between methods doesn't show that they're right.", "quantities": [{"quantity": "the ballistic conductance per area along [1-10], in 1/(fΩ m²)"}, {"quantity": "the ballistic conductance per area along [100], in 1/(fΩ m²)"}, {"quantity": "the excess energy over the bulk and any surplus element, for the nominal surface, as a mean of both faces, in J/m²", "methods_and_checks": ["Plane-wave DFT in VASP, for perfect, free-standing cuts through the crystal, relaxed in r²SCAN in their shortest repeat, and scaled to each other method's lattice. Sizes are nominal. The ballistic conductance counts the open channels at 300 K, and isn't a resistivity. It hasn't been checked against measurements."], "members": [{"member": "0.21 nm, of TiSi2", "note": "It has moments in r²SCAN, unlike the bulk in these runs. r²SCAN tends to overestimate a metal's moments, so they may be too large or spurious.", "r²SCAN": 1.92, "PBEsol": 2.17, "RPBE": 1.74}, {"member": "0.43 nm, of Ti2Si4", "r²SCAN": 1.91, "PBEsol": 2.08, "RPBE": 1.66}, {"member": "0.64 nm, of Ti3Si6", "r²SCAN": 2.03, "PBEsol": 2.16, "RPBE": 1.76}, {"member": "0.85 nm, of Ti4Si8", "r²SCAN": 2.03, "PBEsol": 2.16, "RPBE": 1.77}, {"member": "1.07 nm, of Ti5Si10", "note": "It has moments in r²SCAN, unlike the bulk in these runs. r²SCAN tends to overestimate a metal's moments, so they may be too large or spurious. The methods differ by over half on the largest moment, which is part of their spread.", "r²SCAN": 2.01, "PBEsol": 2.15, "RPBE": 1.75}, {"member": "1.49 nm, of Ti7Si14", "r²SCAN": 2.0, "PBEsol": 2.13, "RPBE": 1.74}, {"member": "1.70 nm, of Ti8Si16", "r²SCAN": 2.01, "PBEsol": 2.14, "RPBE": 1.74}, {"member": "2.34 nm, of Ti11Si22", "r²SCAN": 2.01, "PBEsol": 2.14, "RPBE": 1.75}, {"member": "2.98 nm, of Ti14Si28", "r²SCAN": 2.01, "PBEsol": 2.14, "RPBE": 1.75}], "agreement": {"margin": 0.03, "all methods": {"on_each_member's_sign": {"agree": 9, "disagree": 0}, "on_each_pair's_order": {"agree": 7, "disagree": 1, "too_close_to_tell": 28}}, "PBEsol against r²SCAN": {"on_each_member's_sign": {"agree": 9, "disagree": 0}, "on_each_pair's_order": {"agree": 7, "disagree": 1, "too_close_to_tell": 28}, "mean_difference": 0.149, "mean_absolute_difference_as_percent_of_the_mean_size": 7.5, "mean_absolute_difference_in_changes_between_members_as_percent_of_their_mean_size": 74.7}, "RPBE against r²SCAN": {"on_each_member's_sign": {"agree": 9, "disagree": 0}, "on_each_pair's_order": {"agree": 7, "disagree": 0, "too_close_to_tell": 29}, "mean_difference": -0.252, "mean_absolute_difference_as_percent_of_the_mean_size": 12.7, "mean_absolute_difference_in_changes_between_members_as_percent_of_their_mean_size": 50.6}}}]}